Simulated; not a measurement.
{"formula": "FeSc7Cl12", "space_group": "R-3", "property": "a calculation that gave no result", "of": {"calculation": "a fit to the energies of spin orders", "settings": {"transition": "Néel"}}, "method": {"name": "a fit to the energies of spin orders, for the crystal as relaxed in r²SCAN", "program": "The DFT code for the ground state"}, "notes": ["The remaining notes are on the crystal's structure and ground state.", "r²SCAN can choose the wrong magnetic order, or give one to a crystal that really has none."], "caution": "The crystal's structure or ground state is in some doubt; see the notes after the results.", "structure": {"cell": {"a": 13.297, "c": 9.189}, "sites": [["Fe", "3a", 0, 0, 0], ["Sc", "3b", 0, 0, 0.5], ["Sc", "18f", 0.0437, 0.1664, 0.8572], ["Cl", "18f", 0.0213, 0.5851, 0.6573], ["Cl", "18f", 0.0468, 0.1693, 0.3363]], "relaxed_in": "r²SCAN", "starting_structure": "a guess, made by putting other elements into another crystal's structure, and relaxing or resizing it with learned potentials"}, "ground_state": {"method": "r²SCAN", "program": "dft", "energy_above_hull_meV_per_atom": 0, "magnetic_order": "antiferromagnetic"}, "notes_on_the_results": {"notes": ["The calculation in r²SCAN gave no ordering temperature. The couplings were to be fitted to the energies of collinear orders. 6 runs were made, in cells of up to 40 atoms, of which 6 are left out, for moments that changed their sizes or directions. That leaves too few to fix the couplings, so there are no values. Spins that turn over or change size with their order don't follow a Heisenberg model.", "The remaining notes are on the crystal's structure and ground state.", "Without a U, the gap in r²SCAN of a compound with moments on an open d shell can be several times too narrow."]}, "run_times": {"this_calculation": ["r²SCAN single point, 6 runs (40 atoms, spin-polarised): from 12 s (3×3×3 k-mesh) to 84 s (24 k-points) on 16 vCPUs, summing to 5.1 min."]}}